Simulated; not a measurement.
{"material": "A monolayer of CuSbP₂S₆, of CuInP₂S₆'s type, with 180° walls", "series": ["180° walls in monolayers of CuInP₂S₆'s type, with X, Sb and S: the element X changes", "180° walls in monolayers of CuInP₂S₆'s type, with Cu, X and S: the element X changes", "180° walls in monolayers of CuInP₂S₆'s type, with Cu, Sb and X: the element X changes"], "method": "Plane-wave PAW DFT in VASP, with static nuclei and no spin or spin–orbit coupling, for a free-standing layer. The layer's type of structure is assumed, and it may never have been made in that form. Stripes of the two polarities, with two uncharged walls along the first lattice vector, are relaxed in r²SCAN+rVV10, PBEsol and LDA, each on its own uniform layer's lattice, at 600 eV and 5×2 k-points in the wider cell. The starts aren't shaken, so a wall may be at a minimum or at the top of its barrier to motion, and no reconstruction was searched for. The FFT grids are set by hand, so that compared runs share them, and VASP warns wherever one is under its accurate size.", "definitions": "The cell is hexagonal, with 10 atoms. The polar shift is the height of the mobile ion (Cu or Ag) over the middle of the chalcogens' two planes. A wall's energy is half the stripes' over the uniform layer's in the same cell, per length, and is negative if stripes are preferred. The stripes' stray fields and the layer's bending add to it, so it goes on changing with their width. It's a lone wall's only where the stripes reach nearly the whole uniform shift. Its width is twice the uniform shift over the steepest gradient between rows, and so can't be much under their spacing.", "known_errors": ["These walls weren't checked against measurements. Their energy follows the depth of the polar well, which differs widely between the methods."], "walls that start between two rows of mobile ions, in a period of 2 cells": {"they_relax_to_another_form": {"change": "The layer buckles, and mobile ions leave their usual sites or the other metal gains a seventh neighbour.", "its_energy_over_the_uniform_layer's_meV_per_cell": {"LDA": -70.6}}, "energy_of_a_wall_meV_per_A": {"r²SCAN+rVV10": -0.54, "PBEsol": -1.99}, "share_of_the_uniform_shift_that_the_stripes_reach": {"r²SCAN+rVV10": 0.97, "PBEsol": 0.94}, "r²SCAN+rVV10": {"distance_between_walls_A": 5.4, "polar_shift_of_each_row_A": [-1.319, 1.32], "polar_shift_with_no_walls_A": 1.357}}, "walls that start between two rows of mobile ions, in a period of 4 cells": {"energy_of_a_wall_meV_per_A": {"r²SCAN+rVV10": -1.71, "PBEsol": -4.85, "LDA": -6.93}, "width_A": {"r²SCAN+rVV10": 5.6, "PBEsol": 5.6, "LDA": 5.7}, "share_of_the_uniform_shift_that_the_stripes_reach": {"r²SCAN+rVV10": 0.98, "PBEsol": 0.97, "LDA": 0.96}, "r²SCAN+rVV10": {"distance_between_walls_A": 10.8, "polar_shift_of_each_row_A": [-1.336, 1.331, 1.336, -1.331], "polar_shift_with_no_walls_A": 1.357}}, "methods_agree_on_its_energy's_sign": "yes", "r²SCAN+rVV10_structure_of_the_wider_stripes_with_walls_between_two_rows_of_mobile_ions": {"cell_A": [[5.3762, -3.104, 0.0], [21.5049, 12.4159, 0.0], [0.0, 0.0, 18.0]], "fractional_positions": {"Cu": "0.3519 0.0821 0.4235; 0.3163 0.3363 0.5869; 0.3198 0.5821 0.5765; 0.3386 0.8363 0.4131", "Sb": "0.6682 0.1639 0.5115; 0.6522 0.4173 0.4982; 0.6761 0.6639 0.4885; 0.6785 0.9173 0.5018", "P": "0.0258 0.9981 0.5527; 0.0142 0.0008 0.4280; 0.9971 0.2506 0.5740; 0.0042 0.2504 0.4499; 0.9828 0.5008 0.5720; 0.9818 0.4981 0.4473; 0.9944 0.7504 0.5501; 0.0005 0.7506 0.4260", "S": "0.0728 0.0693 0.5840; 0.7017 0.0824 0.3974; 0.6991 0.0074 0.5860; 0.9942 0.9260 0.3896; 0.3203 0.9135 0.5782; 0.3330 0.9977 0.3921; 0.9671 0.3337 0.6058; 0.6827 0.3239 0.4149; 0.6764 0.2498 0.6055; 0.9960 0.1714 0.4167; 0.2959 0.1741 0.6101; 0.3124 0.2514 0.4195; 0.9687 0.5824 0.6026; 0.6500 0.5693 0.4160; 0.6760 0.4977 0.6079; 0.0257 0.4135 0.4218; 0.3018 0.4260 0.6103; 0.2712 0.5074 0.4140; 0.0216 0.8239 0.5851; 0.6980 0.8337 0.3942; 0.6822 0.7514 0.5805; 0.0079 0.6740 0.3899; 0.3185 0.6714 0.5833; 0.3243 0.7498 0.3945"}}, "run_times": ["r²SCAN+rVV10 relaxation in VASP, 2 runs (10 atoms): 678 to 1,044 s each on 16 vCPUs (AMD EPYC).", "r²SCAN+rVV10 relaxation in VASP, 8 runs (10 to 40 atoms): 292 to 10,298 s each on 32 vCPUs (AMD EPYC, Intel Xeon).", "PBEsol relaxation in VASP (10 atoms): 840 s on 8 vCPUs (AMD EPYC).", "PBEsol relaxation in VASP (10 atoms): 906 s on 16 vCPUs (AMD EPYC).", "PBEsol relaxation in VASP, 6 runs (20 to 40 atoms): 148 to 5,999 s each on 32 vCPUs (AMD EPYC, Intel Xeon).", "LDA relaxation in VASP (10 atoms): 710 s on 8 vCPUs (AMD EPYC).", "LDA relaxation in VASP, 6 runs (10 to 20 atoms): 260 to 2,066 s each on 16 vCPUs (AMD EPYC, Intel Xeon).", "LDA relaxation in VASP, 5 runs (40 atoms): 544 to 4,552 s each on 32 vCPUs (AMD EPYC, Intel Xeon)."]}